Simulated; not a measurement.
{"series": "Light impurities in ordered Ti₂CN, at C vacancies", "what_changes": "the guest", "about": "These values are gathered from the members' own records, and the series may have further members that aren't given here. A pair of members is compared in the methods that have both. The methods disagree on it if two put it in opposite orders, each by more than any stated margin, and it's otherwise too close to tell if one is within that margin. Signs are counted likewise. A percentage is null where the mean size is within the margin. Agreement between methods doesn't show that they're right.", "quantities": [{"quantity": "the static solution energy from the guest's element, with the removed atom going to its own pure element, in eV", "methods_and_checks": ["Calculated in VASP, in an ideal crystal, at r²SCAN's structures, which began from learned potentials' searches. The other methods are single points. We found no sound measurement for this sort of guest and host, so these values are unchecked."], "members": [{"member": "H", "note": "The guest's element is taken as H₂ gas. That vacancy isn't a plain one: when alone a host atom takes another element's site, and with the guest a host atom takes another element's site.", "r²SCAN": 0.74, "r²SCAN+rVV10": 0.75, "PBEsol": 0.19, "RPBE": 0.47}, {"member": "B", "note": "The guest's element is taken as α-rhombohedral B. That vacancy isn't a plain one: when alone a host atom takes another element's site.", "r²SCAN": 1.03, "r²SCAN+rVV10": 1.03, "PBEsol": 0.9, "RPBE": 0.88}, {"member": "O", "note": "The guest's element is taken as O₂ gas. In the lowest interstitial at least one of the host's atoms has left its own site, which may take a high barrier. The values assume that such an atom stays near, though it may go off altogether and leave the guest with a vacancy. By the quicker settings, the guest in the undisturbed crystal lies about 1.3 eV higher, and would have a higher solution energy, a stronger binding to vacancies and perhaps a lower barrier, by up to that much. That vacancy isn't a plain one: when alone a host atom takes another element's site, and with the guest a host atom takes another element's site. Its own record lists a doubt.", "r²SCAN": -3.67, "r²SCAN+rVV10": -3.77, "PBEsol": -3.74, "RPBE": -3.16}, {"member": "F", "note": "The guest's element is taken as F₂ gas. In the lowest interstitial at least one of the host's atoms has left its own site, which may take a high barrier. The values assume that such an atom stays near, though it may go off altogether and leave the guest with a vacancy. By the quicker settings, the guest in the undisturbed crystal lies about 1.6 eV higher, and would have a higher solution energy, a stronger binding to vacancies and perhaps a lower barrier, by up to that much. That vacancy isn't a plain one: when alone a host atom takes another element's site, and with the guest a host atom takes another element's site. Its own record lists a doubt.", "r²SCAN": -2.76, "r²SCAN+rVV10": -2.79, "PBEsol": -2.7, "RPBE": -2.44}, {"member": "Cl", "note": "The guest's element is taken as Cl₂ gas. In the lowest interstitial at least one of the host's atoms has left its own site, which may take a high barrier. The values assume that such an atom stays near, though it may go off altogether and leave the guest with a vacancy. By the quicker settings, the guest in the undisturbed crystal lies about 4.2 eV higher, and would have a higher solution energy, a stronger binding to vacancies and perhaps a lower barrier, by up to that much. That vacancy isn't a plain one: when alone a host atom takes another element's site, and with the guest a host atom takes another element's site. Its own record lists a doubt.", "r²SCAN": 1.77, "r²SCAN+rVV10": 1.63, "PBEsol": 1.45, "RPBE": 1.96}], "agreement": {"margin": 0.03, "all methods": {"on_each_member's_sign": {"agree": 5, "disagree": 0}, "on_each_pair's_order": {"agree": 10, "disagree": 0}}, "r²SCAN+rVV10 against r²SCAN": {"on_each_member's_sign": {"agree": 5, "disagree": 0}, "on_each_pair's_order": {"agree": 10, "disagree": 0}, "mean_difference": -0.052, "mean_absolute_difference_as_percent_of_the_mean_size": 2.8, "mean_absolute_difference_in_changes_between_members_as_percent_of_their_mean_size": 2.7}, "PBEsol against r²SCAN": {"on_each_member's_sign": {"agree": 5, "disagree": 0}, "on_each_pair's_order": {"agree": 10, "disagree": 0}, "mean_difference": -0.202, "mean_absolute_difference_as_percent_of_the_mean_size": 11.3, "mean_absolute_difference_in_changes_between_members_as_percent_of_their_mean_size": 10.0}, "RPBE against r²SCAN": {"on_each_member's_sign": {"agree": 5, "disagree": 0}, "on_each_pair's_order": {"agree": 10, "disagree": 0}, "mean_difference": 0.12, "mean_absolute_difference_as_percent_of_the_mean_size": 14.4, "mean_absolute_difference_in_changes_between_members_as_percent_of_their_mean_size": 13.8}}}, {"quantity": "the static binding energy of an interstitial guest to the vacancy, positive where they attract, in eV", "methods_and_checks": ["Calculated in VASP, in an ideal crystal, at r²SCAN's structures, which began from learned potentials' searches. The other methods are single points. We found no sound measurement for this sort of guest and host, so these values are unchecked."], "members": [{"member": "H", "note": "That vacancy isn't a plain one: when alone a host atom takes another element's site, and with the guest a host atom takes another element's site.", "r²SCAN": 2.17, "r²SCAN+rVV10": 2.2, "PBEsol": 2.09, "RPBE": 1.99}, {"member": "B", "note": "That vacancy isn't a plain one: when alone a host atom takes another element's site.", "r²SCAN": 3.97, "r²SCAN+rVV10": 4.08, "PBEsol": 3.25, "RPBE": 3.17}, {"member": "O", "note": "In the lowest interstitial at least one of the host's atoms has left its own site, which may take a high barrier. The values assume that such an atom stays near, though it may go off altogether and leave the guest with a vacancy. By the quicker settings, the guest in the undisturbed crystal lies about 1.3 eV higher, and would have a higher solution energy, a stronger binding to vacancies and perhaps a lower barrier, by up to that much. That vacancy isn't a plain one: when alone a host atom takes another element's site, and with the guest a host atom takes another element's site. Its own record lists a doubt.", "r²SCAN": 5.65, "r²SCAN+rVV10": 5.76, "PBEsol": 4.98, "RPBE": 4.82}, {"member": "F", "note": "In the lowest interstitial at least one of the host's atoms has left its own site, which may take a high barrier. The values assume that such an atom stays near, though it may go off altogether and leave the guest with a vacancy. By the quicker settings, the guest in the undisturbed crystal lies about 1.6 eV higher, and would have a higher solution energy, a stronger binding to vacancies and perhaps a lower barrier, by up to that much. That vacancy isn't a plain one: when alone a host atom takes another element's site, and with the guest a host atom takes another element's site. Its own record lists a doubt.", "r²SCAN": 5.09, "r²SCAN+rVV10": 5.19, "PBEsol": 4.43, "RPBE": 4.35}, {"member": "Cl", "note": "In the lowest interstitial at least one of the host's atoms has left its own site, which may take a high barrier. The values assume that such an atom stays near, though it may go off altogether and leave the guest with a vacancy. By the quicker settings, the guest in the undisturbed crystal lies about 4.2 eV higher, and would have a higher solution energy, a stronger binding to vacancies and perhaps a lower barrier, by up to that much. That vacancy isn't a plain one: when alone a host atom takes another element's site, and with the guest a host atom takes another element's site. Its own record lists a doubt.", "r²SCAN": 6.12, "r²SCAN+rVV10": 6.23, "PBEsol": 5.41, "RPBE": 5.25}], "agreement": {"margin": 0.03, "all methods": {"on_each_member's_sign": {"agree": 5, "disagree": 0}, "on_each_pair's_order": {"agree": 10, "disagree": 0}}, "r²SCAN+rVV10 against r²SCAN": {"on_each_member's_sign": {"agree": 5, "disagree": 0}, "on_each_pair's_order": {"agree": 10, "disagree": 0}, "mean_difference": 0.092, "mean_absolute_difference_as_percent_of_the_mean_size": 2.0, "mean_absolute_difference_in_changes_between_members_as_percent_of_their_mean_size": 1.8}, "PBEsol against r²SCAN": {"on_each_member's_sign": {"agree": 5, "disagree": 0}, "on_each_pair's_order": {"agree": 10, "disagree": 0}, "mean_difference": -0.568, "mean_absolute_difference_as_percent_of_the_mean_size": 12.3, "mean_absolute_difference_in_changes_between_members_as_percent_of_their_mean_size": 13.9}, "RPBE against r²SCAN": {"on_each_member's_sign": {"agree": 5, "disagree": 0}, "on_each_pair's_order": {"agree": 10, "disagree": 0}, "mean_difference": -0.684, "mean_absolute_difference_as_percent_of_the_mean_size": 14.9, "mean_absolute_difference_in_changes_between_members_as_percent_of_their_mean_size": 15.3}}}]}